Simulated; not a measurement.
{"formula": "Sr6ZnOs2O12", "space_group": "C2/m", "property": "Bader charges", "method": {"name": "r²SCAN, with Bader's analysis of the density", "program": "our DFT code", "known_error": "In our tests on over 100 crystals, our DFT code's and VASP's mean charges of an element differed by 0.01 e in the median, and by about 0.3 e at most, in perchlorates, where our DFT code's match a calculation with all the electrons."}, "notes": ["Sites are numbered by element in the order of the structure's list, and are given only where an element's atoms differ by 0.05 e or more.", "A Bader charge is not an oxidation state: in a salt it's usually smaller, and in an alloy it also counts how the atoms share the space.", "Our own script averages the atoms' charges, and gives any maximum of the density on a bond between two like atoms of a non-metal or metalloid to those atoms.", "The values leave out spin–orbit coupling.", "The remaining notes are on the crystal's structure and ground state.", "With spin–orbit coupling a gap in r²SCAN is usually too narrow, so it needn't be nearer the real one than the gap without.", "The magnetic orders were compared without spin–orbit coupling, which is strong on Os, and can change which is lowest.", "r²SCAN can choose the wrong magnetic order, or give one to a crystal that really has none."], "caution": "The crystal's structure or ground state is in some doubt; see the notes after the results.", "structure": {"cell": {"a": 16.715, "b": 5.576, "c": 6.885, "beta": 113.84}, "sites": [["Sr", "4i", 0.1103, 0, 0.7086], ["Sr", "4i", 0.2057, 0, 0.293], ["Sr", "4i", 0.4519, 0, 0.7138], ["Zn", "2a", 0, 0, 0], ["Os", "4i", 0.3319, 0, 0.0008], ["O", "4e", 0.25, 0.25, 0], ["O", "4i", 0.0558, 0, 0.3313], ["O", "4i", 0.2798, 0, 0.682], ["O", "4i", 0.3858, 0, 0.3174], ["O", "8j", 0.0873, 0.2607, 0.0011]], "relaxed_in": "r²SCAN", "starting_structure": "a guess, made by putting other elements into another crystal's structure, and relaxing or resizing it with learned potentials"}, "values": {"mean_charges_e": {"Sr": 1.6, "Zn": 1.38, "Os": 2.29, "O": -1.3}, "charges_of_unlike_sites_e": {"O1": -1.21, "O2": -1.46, "O3": -1.32, "O4": -1.31, "O5": -1.24}, "mean_basin_volumes_Å3": {"Sr": 16.6, "Zn": 8.1, "Os": 10.3, "O": 13.8}}, "ground_state": {"method": "r²SCAN", "program": "our DFT code", "energy_above_hull_meV_per_atom": 0, "magnetic_order": "antiferromagnetic"}, "notes_on_the_results": {"notes": ["The remaining notes are on the crystal's structure and ground state.", "Without a U, the gap in r²SCAN of a compound with moments on an open d shell can be several times too narrow."]}, "run_times": {"this_property": ["Our DFT code, r²SCAN single point with Bader charges (21 atoms, 144 k-points, spin-polarised): 45 s on 16 vCPUs (Intel Xeon)."]}}